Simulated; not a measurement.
{"formula": "La3Cu4Ga7", "space_group": "C2/m", "property": "plasma frequency and Fermi velocity", "method": {"name": "r²SCAN", "program": "The DFT code and BoltzTraP2 26.3.1", "known_error": "In our tests on 28 metals, its plasma frequencies missed the measured ones by 13% in the median and were mostly too high, most of all in the magnets Fe and FeSn, at 1.7 and 2.6 times the measured."}, "notes": ["BoltzTraP2 interpolated the bands from 1566 irreducible k-points. The sums over the Fermi surface are at 300 K, without spin–orbit coupling. The plasma frequency is Drude's, unscreened. All electrons are taken to have one mean free path λ, which isn't calculated. Correlations that make electrons heavier are left out."], "structure": {"cell": {"a": 15.911, "b": 4.306, "c": 9.62, "beta": 126.44}, "sites": [["La", "2a", 0, 0, 0], ["La", "4i", 0.3099, 0, 0.3215], ["Cu", "4i", 0.342, 0, 0.6985], ["Cu", "4i", 0.4932, 0, 0.2774], ["Ga", "2c", 0, 0, 0.5], ["Ga", "4i", 0.1307, 0, 0.4019], ["Ga", "4i", 0.1389, 0, 0.8628], ["Ga", "4i", 0.3371, 0, 0.9601]], "relaxed_in": "r²SCAN", "starting_structure": "a guess, made by putting other elements into another crystal's structure, and relaxing or resizing it with learned potentials"}, "values": {"plasma_frequency_eV": 2.99, "rms_fermi_velocity_1e5_m_per_s": 3.66, "resistivity_times_mean_free_path_1e-16_ohm_m2": 22.3, "lowest_plasma_frequency_eV": 2.58, "highest_plasma_frequency_eV": 3.55, "resistivity_times_mean_free_path_along_best_axis_1e-16_ohm_m2": 16.2, "resistivity_times_mean_free_path_along_worst_axis_1e-16_ohm_m2": 29.3}, "ground_state": {"method": "r²SCAN", "program": "dft", "energy_above_hull_meV_per_atom": 93, "magnetic_order": "none"}, "notes_on_the_results": {"notes": ["The plasma frequency is 3.55 eV along b, 2.75 at 13° from [10−1] and 2.58 at 20° from [101], with a root mean square of 2.99. On their own k-mesh, these sums have 0.48 states per eV and atom at the Fermi level.", "The resistivity times λ is 16.2 × 10⁻¹⁶ Ω m² along b, 26.0 at 16° from c and 29.3 at 16° from the normal to the bc plane, with a harmonic mean of 22.3."]}, "run_times": {"this_property": ["r²SCAN single point with band energies, 8 runs (14 atoms, 160 k-points): from 20 s (bands at 85 k-points) to 96 s (bands at 320 k-points) on 16 vCPUs, summing to 4.9 min.", "BoltzTraP2, band interpolation and Boltzmann transport, 4 runs (14 atoms, 7 bands): from 3 s (85 irreducible k-points) to 10 s (1,566 irreducible k-points) on 4 vCPUs (AMD EPYC), summing to 21 s.", "Together these used 80 vCPU-minutes."]}}